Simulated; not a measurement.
{"property": "ideal compressive strength", "host": "Rh", "host_structure": "fcc", "load": "compression along [1 1 0]", "series": ["Ideal strengths of fcc Rh", "The ideal strength of fcc crystals in compression along [1 1 0]"], "definition": "The crystal is shortened along [1 1 0], which is z, with its atoms and the other five stresses relaxed. The stress and strain along z count as positive in compression. The x axis is along [0 0 1]. The ideal strength is the first peak of the true stress against the engineering strain, along a path that keeps the cell's periodicity and the symmetry that the load leaves. It is an upper bound for a crystal with no defects, and real ones usually fail far below it.", "method": "r²SCAN, PBEsol and RPBE each relaxed the crystal and followed its own path, in VASP 6.6.1 (a patched build), in a cell of 1 atom with 19,683 k-points and Methfessel–Paxton smearing of 0.16 eV. All values are from plane waves to 600 eV and the PAW dataset Rh_sv_GW. Stresses were corrected for the basis's Pulay stress. An optimiser of ours relaxed whatever the load's symmetry leaves free, until what was left should change the stress by about 1% or 0.02 GPa, though a point, even the peak, can be some 6% high where the crystal is about to give way. The highest point was then nudged, within that symmetry, and relaxed again more tightly. A fall of under 2% or 0.12 GPa isn't counted as a peak. The peak is the highest calculated point, so its strain can be off by half a step, and its stress can be about 2% low. The runs had no spin, and at the highest stress a start from parallel moments found no lower state. r²SCAN's path was tested near its highest stress, and further back if it was unstable there. The test took the phonons by finite displacements (Phonopy), at the 32 wavevectors of a supercell of 32 atoms with 216 k-points, and long waves in every direction from the elastic constants under that stress. It misses instabilities at other wavevectors, and any that has healed by that strain. Wavevectors are in the conventional cell's reciprocal vectors. There is no spin–orbit coupling, zero-point motion or temperature.", "known_errors": "Values of this sort haven't been checked against measurements. In a sample of cases, a finer k-mesh with less smearing moved most peaks by under 1%, but several metals' by up to 7%. Where a curve pauses, the mesh can also decide whether that pause counts as the first peak, and so change the value severalfold. Single points in a second code, our DFT code, on the same structures gave most peak stresses within 2%, and all over 1 GPa within 6%. A metal's first slope is less certain than its peak. ", "peak_stress_GPa": {"r2SCAN": 123.1, "PBEsol": 138.9, "RPBE": 113.3}, "agreement": "The methods span 25.6 GPa, or 20% of their mean size.", "strain_at_the_peak_percent": {"r2SCAN": 17.3, "PBEsol": 18.0, "RPBE": 17.5}, "how_the_path_ends": {"r2SCAN": "The stress passes through a smooth peak. It then rises again, to at least 150.4 GPa at a strain of 22.0%.", "PBEsol": "The stress drops by a few per cent between the peak and a strain of 19.0%, and then begins to rise again. It then rises again, to at least 168.2 GPa at a strain of 22.0%.", "RPBE": "The stress passes through a smooth peak. It then rises again, to at least 139.2 GPa at a strain of 22.0%."}, "earlier_instability": "In r²SCAN the path becomes unstable at about 10.8% strain and 75.9 GPa, which is 62% of its highest stress, by a soft phonon at q = (0.5, 0.5, 0). Beyond that the crystal would leave this path. It may fail there, or turn into a less symmetric form that carries more, which wasn't followed.", "peak_stress_over_modulus_under_this_load_r2SCAN": 0.285, "unstrained_crystal": {"space_group": "Fm-3m (225)", "conventional_cell_to_which_the_indices_refer": {"r2SCAN": {"a_ang": 3.8}, "PBEsol": {"a_ang": 3.78}, "RPBE": {"a_ang": 3.853}}, "modulus_under_this_load_from_the_elastic_constants_r2SCAN_GPa": 432, "the_same_from_a_parabola_through_the_path's_first_three_points_r2SCAN_GPa": 431, "structure_r2SCAN": {"cell_ang": [[1.9, -1.344, 1.344], [1.9, 1.344, 1.344], [0.0, 0.0, 2.687]], "atoms_ang": ["Rh 0.000 0.000 0.000"]}}, "path_r2SCAN": {"columns": ["strain_percent", "stress_GPa", "energy_meV_per_atom", "volume_change_percent", "strain_along_x_percent", "strain_along_y_percent", "the_Rh–Rh_bond_that_stretches_most_ang"], "rows": ["0.0 | 0.0 | 0.0 | 0.0 | 0.0 | 0.0 | 2.687", "0.8 | 3.61 | 1.2 | -0.4 | 0.3 | 0.1 | 2.687", "2.0 | 9.63 | 8.0 | -1.0 | 0.8 | 0.2 | 2.686", "4.0 | 21.3 | 34.4 | -2.1 | 1.6 | 0.4 | 2.685", "6.0 | 34.9 | 83.3 | -3.1 | 2.6 | 0.5 | 2.686", "8.0 | 50.4 | 158.4 | -4.0 | 3.6 | 0.7 | 2.69", "10.0 | 68.0 | 264.3 | -4.8 | 4.9 | 0.9 | 2.696", "12.0 | 86.9 | 404.9 | -5.4 | 6.4 | 1.0 | 2.707", "14.0 | 103.0 | 580.3 | -5.4 | 9.0 | 0.9 | 2.732", "16.0 | 114.4 | 788.3 | -4.4 | 13.5 | 0.2 | 2.782", "17.3 | 123.1 | 945.0 | -3.6 | 15.7 | 0.8 | 2.811", "18.0 | 119.0 | 1027.8 | -2.1 | 17.9 | 1.2 | 2.844", "18.5 | 115.9 | 1088.4 | -1.0 | 19.5 | 1.7 | 2.867", "19.0 | 115.1 | 1148.8 | 0.1 | 20.9 | 2.2 | 2.889", "20.0 | 122.8 | 1275.5 | 0.9 | 22.8 | 2.7 | 2.916", "22.0 | 150.4 | 1572.8 | 1.8 | 26.0 | 3.6 | 2.961"]}, "tests_of_stability_r2SCAN": {"columns": ["strain_percent", "lowest_phonon", "stiffness_of_the_softest_long_wave_GPa"], "rows": ["8.0 | 2.71 THz at q = (0.5, 0.5, 0) | 83.8", "10.0 | 1.60 THz at q = (0.5, 0.5, 0) | 63.3", "12.0 | 1.88i THz at q = (0.5, 0.5, 0) | 36.9", "17.3 | 5.04i THz at q = (0.5, 0.5, 0) | -95.9"]}, "path_PBEsol_strain_percent_and_stress_GPa": "0.0 -0.01; 0.8 3.84; 2.0 10.2; 4.0 22.5; 6.0 37.0; 8.0 53.6; 10.0 72.2; 12.0 92.1; 14.0 109.8; 16.0 124.8; 18.0 138.9; 19.0 134.8; 20.0 142.8; 22.0 168.2", "path_RPBE_strain_percent_and_stress_GPa": "0.0 -0.01; 0.8 3.16; 2.0 8.43; 4.0 18.6; 6.0 30.7; 8.0 44.6; 10.0 60.2; 12.0 77.0; 14.0 91.7; 16.0 103.2; 17.0 112.2; 17.5 113.3; 18.0 112.4; 18.5 110.2; 19.0 108.5; 20.0 114.8; 22.0 139.2", "at_the_highest_stress_r2SCAN": {"space_group": "Immm (71)", "stresses_xx_yy_zz_yz_xz_xy_GPa_tension_positive": [0.02, 0.01, -123.1, 0.0, 0.0, 0.0], "bonds_in_the_cell_with_their_lengths_unstrained_and_here_ang": ["4 Rh–Rh: 2.69 to 2.81", "1 Rh–Rh: 2.69 to 2.71", "1 Rh–Rh: 2.69 to 2.22"], "structure": {"cell_ang": [[2.199, -1.354, 1.111], [2.199, 1.354, 1.111], [0.0, 0.0, 2.221]], "atoms_ang": ["Rh 0.000 0.000 0.000"]}}, "run_times": ["r²SCAN relaxation of the crystal, in VASP (1 atoms): 168 s on 16 vCPUs (AMD EPYC).", "r²SCAN relaxations along the path, in VASP, 2 runs (1 atoms): 574 to 1,306 s each on 16 vCPUs (AMD EPYC).", "r²SCAN single point at the peak, and a trial of moments, in VASP (1 atoms): 787 s on 16 vCPUs (AMD EPYC).", "r²SCAN phonons and stiffness of the unstrained crystal, in VASP (32 atoms): 3,901 s on 32 vCPUs (AMD EPYC).", "r²SCAN phonons and stiffness of the strained crystal, in VASP, 4 runs (32 atoms): 6,384 to 10,826 s each on 32 vCPUs (AMD EPYC, Intel Xeon).", "PBEsol relaxation of the crystal, in VASP (1 atoms): 27 s on 16 vCPUs (AMD EPYC).", "PBEsol relaxations along the path, in VASP (1 atoms): 567 s on 16 vCPUs (AMD EPYC).", "RPBE relaxation of the crystal, in VASP (1 atoms): 35 s on 16 vCPUs (AMD EPYC).", "RPBE relaxations along the path, in VASP, 2 runs (1 atoms): 177 to 641 s each on 16 vCPUs (AMD EPYC)."]}